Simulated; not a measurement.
{"formula": "Ba3YScS6", "space_group": "R-3c", "property": "effective masses", "method": {"name": "r²SCAN+rVV10 without spin–orbit coupling or phonons, as the bare bands' conductivity masses, averaged over each edge's carriers at 300 K", "program": "The DFT code and BoltzTraP2 26.3.1", "known_error": "In our tests against HSE06 with spin–orbit coupling, r²SCAN's mean masses were 8% off for the electrons of 12 semiconductors and 13% off for the holes of nine, which were mostly too light."}, "notes": ["A carrier's mass is the harmonic mean over directions.", "The distance to the next band is the least at one k-point, among the states within 0.1 eV of the edge.", "Coordinates of k are in the reciprocal axes of the conventional cell.", "The remaining notes are on the crystal's structure and ground state.", "The gap in r²SCAN+rVV10 is typically 20 to 30% too narrow, by our tests."], "caution": "Some of these results are doubtful; see the notes after them.", "values": {"electron_mass_mₑ": 1.1, "electron_masses_by_direction_mₑ": {"in the ab plane": 7.0, "along c": 0.41}, "electron_density_of_states_mass_mₑ": 5.2, "effective_density_of_conduction_states_at_300_K_per_cm3": 3e+20, "conduction_bottom_at": "zone-boundary point k = (0.5, 0.5, 0)", "distance_to_the_next_conduction_band_eV": 0.27, "hole_mass_mₑ": 2.7, "hole_masses_by_direction_mₑ": {"in the ab plane": 2.6, "along c": 2.8}, "hole_density_of_states_mass_mₑ": 4.7, "effective_density_of_valence_states_at_300_K_per_cm3": 2.6e+20, "valence_top_at": "Γ", "distance_to_the_next_valence_band_eV": 0.0}, "structure": {"cell": {"a": 12.074, "c": 13.773}, "sites": [["Ba", "18e", 0.377, 0, 0.25], ["Y", "6a", 0, 0, 0.25], ["Sc", "6b", 0, 0, 0], ["S", "36f", 0.0244, 0.1798, 0.3847]], "relaxed_in": "r²SCAN+rVV10", "starting_structure": "a guess, made by putting other elements into another crystal's structure, and relaxing or resizing it with learned potentials"}, "ground_state": {"method": "r²SCAN+rVV10", "program": "dft", "energy_above_hull_meV_per_atom": 0, "magnetic_order": "none"}, "notes_on_the_results": {"notes": ["HSE06 puts the conduction bottom near k = (0.33, 0.33, 0), so the electrons' masses may differ from these."]}, "run_times": {"this_property": ["r²SCAN+rVV10 single point with band energies, 6 runs (22 atoms, 3×3×3 k-mesh): from 9 s (bands at 16 k-points) to 43 s (bands at 320 k-points) on 16 vCPUs (AMD EPYC), summing to 3.4 min.", "BoltzTraP2, band interpolation and Boltzmann transport (22 atoms, 10 bands, 533 irreducible k-points): 12 s on 4 vCPUs (AMD EPYC).", "Together these used 54 vCPU-minutes."]}}